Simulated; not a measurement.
{"formula": "Ba2Sb2O2Se3", "space_group": "C2/m", "property": "quasiparticle band gap", "method": {"name": "G₀W₀ from r²SCAN, without phonons or spin–orbit coupling, but for the values that name the coupling", "program": "dft", "known_error": "In our tests on 25 oxides such as SnO₂, CaO and LaAlO₃, G₀W₀ from r²SCAN missed 12 measured band gaps by 0.4 eV on average, either way, and lay 0.3 above 13 edges of absorption."}, "notes": ["For the gap with spin–orbit coupling, each band edge is moved as the coupling moves it in r²SCAN.", "The DFT code gives the quasiparticle levels, and our own scripts extrapolate them in plane waves and k-points and interpolate them onto a denser mesh of k-points.", "Coordinates of k are in the reciprocal axes of the conventional cell."], "values": {"band_gap_eV": 1.74, "gap_type": "direct, or nearly so", "valence_top_at": "zone-boundary point k = (1, 0, 0)", "conduction_bottom_at": "zone-boundary point k = (1, 0, 0)", "least_direct_gap_eV": 1.74, "numerical_error_eV": 0.06, "quasiparticle_weight_at_valence_top": 0.77, "quasiparticle_weight_at_conduction_bottom": 0.78, "gap_between_the_same_states_in_r²SCAN_eV": 1.2, "gap_between_the_same_states_with_bare_exchange_eV": 5.4, "band_gap_with_spin_orbit_eV": 1.68, "least_direct_gap_with_spin_orbit_eV": 1.68}, "structure": {"cell": {"a": 13.799, "b": 4.124, "c": 9.844, "beta": 124.41}, "sites": [["Ba", "4i", 0.0937, 0, 0.3903], ["Sb", "4i", 0.3129, 0, 0.8584], ["O", "4i", 0.3152, 0, 0.662], ["Se", "2a", 0, 0, 0], ["Se", "4i", 0.3586, 0, 0.2843]], "relaxed_in": "r²SCAN+rVV10", "starting_structure": "a guess, made by putting other elements into another crystal's structure, and relaxing or resizing it with learned potentials"}, "ground_state": {"method": "r²SCAN+rVV10", "program": "dft", "energy_above_hull_meV_per_atom": 0, "band_gap_eV": 1.17, "band_gap_with_spin_orbit_eV": 1.11, "magnetic_order": "none"}, "notes_on_the_results": {"notes": ["G₀W₀ starts from r²SCAN without rVV10, whose gap on this structure is 1.19 eV.", "Other k-points, in another valley or along a flat band, lie so near an edge in energy that whether the gap is direct is too close to tell. Taken at face value, the conduction band is about as high at the zone-boundary point k = (1, 0, −0.5) as at the zone-boundary point k = (1, 0, 0).", "On 72 k-points, with the screening and the empty bands cut off at 100 eV, G₀W₀'s gap is an unconverged 1.62 eV. Extrapolating the mesh, from 30 and 72 points, changes that by −0.01 eV. Extrapolating the basis, by runs with harder PAW files and cutoffs of up to 260 eV on a coarser mesh, and by a remainder that is fitted to higher cutoffs in small cells, changes it by +0.13 eV. The numerical error is about ±0.06 eV, mostly from the basis."]}, "run_times": {"this_property": ["G₀W₀@r²SCAN quasiparticle energies with their ground state, 2 runs (9 atoms): 26 s (30 k-points, 580 bands, 100 eV screening cutoff) and 55 s (4 k-points, 2,260 bands, 260 eV screening cutoff) on 16 vCPUs (Intel Xeon).", "G₀W₀@r²SCAN quasiparticle energies with their ground state (9 atoms, 72 k-points, 580 bands, 100 eV screening cutoff): 23 s on 60 vCPUs (Intel Xeon).", "G₀W₀@r²SCAN quasiparticle energies with their ground state, 3 runs (9 atoms, 4 k-points): from 14 s (580 bands, 100 eV screening cutoff) to 55 s (1,173 bands, 165 eV screening cutoff) on 4 vCPUs (Intel Xeon), summing to 1.8 min.", "r²SCAN+rVV10 single point with band energies, 2 runs (9 atoms, 48 k-points): 8 s (bands at 2 k-points) and 13 s (bands at 30 k-points) on 4 vCPUs (Intel Xeon).", "r²SCAN single point, 2 runs (9 atoms): 7 s (48 k-points) and 16 s (180 k-points) on 4 vCPUs (AMD EPYC).", "r²SCAN single point with band energies, 2 runs (9 atoms, 48 k-points): 10 s (bands at 15 k-points) and 19 s (bands at 89 k-points) on 4 vCPUs (AMD EPYC).", "r²SCAN+SOC single point with band energies (9 atoms, 48 k-points, with a search for the band edges over many further k-points): 18 s on 16 vCPUs (Intel Xeon).", "r²SCAN single point with band energies (9 atoms, 48 k-points, bands at 2 k-points): 6 s on 4 vCPUs (Intel Xeon).", "Together these used 62 vCPU-minutes."]}}